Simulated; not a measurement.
{"series": "Selective deposition: MoO₂Cl₂ [dichlorodioxomolybdenum] on a layer of each inhibitor on amorphous HfO₂ with 6.7 OH per nm²", "what_changes": "the inhibitor", "about": "These values are gathered from the members' own records, and the series may have further members that aren't given here. A pair of members is compared in the methods that have both. The methods disagree on it if two put it in opposite orders, each by more than any stated margin, and it's otherwise too close to tell if one is within that margin. Signs are counted likewise. A percentage is null where the mean size is within the margin. Agreement between methods doesn't show that they're right.", "quantities": [{"quantity": "the whole precursor's adsorption energy on the full layer, in eV", "methods_and_checks": ["Plane-wave PAW DFT on slabs in the DFT code. Learned potentials proposed the structures, r²SCAN+rVV10 converged them, and any other method is a single point on those. Energies have no zero-point terms. Each member has the fastest of its searched reactions, by transition-state theory at 250 °C and 10 Pa, so the sort can change along the series. A product can fall back until its by-product leaves, or until a further step uses it up, which is assumed to take a second. An H atom that splits off an arriving molecule on a metal is assumed not to return. The layer is one packing in a small periodic cell, on an ideal slab, and a missing molecule repeats in every cell. A real layer has a range of gaps, and boundaries and dirt, and can spread aside to make room. A co-reactant can also change it, as by hydrolysing a silane's remaining ligands. So these numbers don't say whether a real film grows. No barrier in a layer has been checked against a measurement. Forty cases on layers were searched again, from another seed and with twice the effort. In r²SCAN+rVV10, 76 bound states moved by 0.06 eV on average (5% of the binding), and three were lower by 0.2 to 0.9 eV. 126 reactions' tops moved by 0.15 eV (13% of their mean distance from the gas's level): 12 were lower by 0.2 to 1.3 eV, and 14 higher by 0.2 to 1.0. So the fastest rate at 250 °C moved over a hundredfold on 17 of 75 faces. Both searches share their potentials and their rules for sites, and can miss the same path. These are calculated steps on ideal slabs, and no forecast of whether or where a film grows, even where the methods agree. A rule that we built on such steps called 22 of 50 published cases of selective deposition rightly (44%), where always saying “no selectivity” gets 25."], "members": [{"member": "AcOH [acetic acid]", "r²SCAN+rVV10": -1.1, "rev-vdW-DF2": -0.92, "optB88-vdW": -1.08, "HSE06-D3(BJ)": -1.15, "ωB97M-V": -1.11}, {"member": "BuSH [butanethiol]", "r²SCAN+rVV10": -1.25, "rev-vdW-DF2": -1.05, "optB88-vdW": -1.24, "HSE06-D3(BJ)": -1.39}, {"member": "Hacac [acetylacetone (enol)]", "r²SCAN+rVV10": -0.67, "rev-vdW-DF2": -0.56, "optB88-vdW": -0.77, "HSE06-D3(BJ)": -0.79}, {"member": "Si(nPr)(OMe)₃ [trimethoxy(propyl)silane]", "r²SCAN+rVV10": -0.39, "rev-vdW-DF2": -0.34, "optB88-vdW": -0.52, "HSE06-D3(BJ)": -0.49}, {"member": "SiMe₂(NMe₂)₂ [bis(dimethylamino)dimethylsilane]", "r²SCAN+rVV10": -1.68, "rev-vdW-DF2": -1.36, "optB88-vdW": -1.65, "HSE06-D3(BJ)": -1.73}, {"member": "SiMe₃(NMe₂) [(dimethylamino)trimethylsilane]", "r²SCAN+rVV10": -1.19, "rev-vdW-DF2": -0.83, "optB88-vdW": -1.09, "HSE06-D3(BJ)": -1.43}, {"member": "aniline", "r²SCAN+rVV10": -0.51, "rev-vdW-DF2": -0.35, "optB88-vdW": -0.58, "HSE06-D3(BJ)": -0.58}, {"member": "hexyne [3-hexyne]", "r²SCAN+rVV10": -0.44, "rev-vdW-DF2": -0.32, "optB88-vdW": -0.51, "HSE06-D3(BJ)": -0.5}]}, {"quantity": "the energy of the fastest reaction's top on the full layer, from the reactants, in eV"}, {"quantity": "the whole precursor's adsorption energy on the layer with one molecule missing, in eV", "methods_and_checks": ["Plane-wave PAW DFT on slabs in the DFT code. Learned potentials proposed the structures, r²SCAN+rVV10 converged them, and any other method is a single point on those. Energies have no zero-point terms. Each member has the fastest of its searched reactions, by transition-state theory at 250 °C and 10 Pa, so the sort can change along the series. A product can fall back until its by-product leaves, or until a further step uses it up, which is assumed to take a second. An H atom that splits off an arriving molecule on a metal is assumed not to return. The layer is one packing in a small periodic cell, on an ideal slab, and a missing molecule repeats in every cell. A real layer has a range of gaps, and boundaries and dirt, and can spread aside to make room. A co-reactant can also change it, as by hydrolysing a silane's remaining ligands. So these numbers don't say whether a real film grows. No barrier in a layer has been checked against a measurement. Forty cases on layers were searched again, from another seed and with twice the effort. In r²SCAN+rVV10, 76 bound states moved by 0.06 eV on average (5% of the binding), and three were lower by 0.2 to 0.9 eV. 126 reactions' tops moved by 0.15 eV (13% of their mean distance from the gas's level): 12 were lower by 0.2 to 1.3 eV, and 14 higher by 0.2 to 1.0. So the fastest rate at 250 °C moved over a hundredfold on 17 of 75 faces. Both searches share their potentials and their rules for sites, and can miss the same path. These are calculated steps on ideal slabs, and no forecast of whether or where a film grows, even where the methods agree. A rule that we built on such steps called 22 of 50 published cases of selective deposition rightly (44%), where always saying “no selectivity” gets 25."], "members": [{"member": "AcOH [acetic acid]", "r²SCAN+rVV10": -1.12, "rev-vdW-DF2": -0.97, "optB88-vdW": -1.21, "HSE06-D3(BJ)": -1.31, "ωB97M-V": -1.16}, {"member": "BuSH [butanethiol]", "r²SCAN+rVV10": -1.19, "rev-vdW-DF2": -0.99, "optB88-vdW": -1.2, "HSE06-D3(BJ)": -1.35, "ωB97M-V": -1.25}, {"member": "Hacac [acetylacetone (enol)]", "r²SCAN+rVV10": -1.27, "rev-vdW-DF2": -0.94, "optB88-vdW": -1.26, "HSE06-D3(BJ)": -1.42, "ωB97M-V": -1.33}, {"member": "Si(nPr)(OMe)₃ [trimethoxy(propyl)silane]", "r²SCAN+rVV10": -1.52, "rev-vdW-DF2": -1.27, "optB88-vdW": -1.56, "HSE06-D3(BJ)": -1.64, "ωB97M-V": -1.52}, {"member": "SiMe₂(NMe₂)₂ [bis(dimethylamino)dimethylsilane]", "r²SCAN+rVV10": -1.54, "rev-vdW-DF2": -1.25, "optB88-vdW": -1.5, "HSE06-D3(BJ)": -1.58}, {"member": "SiMe₃(NMe₂) [(dimethylamino)trimethylsilane]", "r²SCAN+rVV10": -1.61, "rev-vdW-DF2": -1.21, "optB88-vdW": -1.47, "HSE06-D3(BJ)": -1.74}, {"member": "aniline", "r²SCAN+rVV10": -1.29, "rev-vdW-DF2": -0.87, "optB88-vdW": -1.14, "HSE06-D3(BJ)": -1.29}, {"member": "hexyne [3-hexyne]", "r²SCAN+rVV10": -0.96, "rev-vdW-DF2": -0.76, "optB88-vdW": -1.05, "HSE06-D3(BJ)": -1.03}]}, {"quantity": "the energy of the fastest reaction's top on the layer with one molecule missing, from the reactants, in eV"}]}